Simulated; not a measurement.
{"material": "amorphous Si₆₂Al₃₁Y₇ oxide", "family": "silicate, aluminate and oxynitride glasses", "design": {"Al": 31, "Mg": 0, "Sr": 0, "La": 0, "Y": 7, "Sc": 0, "Ta": 0, "Ti": 0, "nitrogen": 0}, "nominal_atomic_percent": {"Si": 22.06, "Al": 11.03, "Y": 2.49, "O": 64.41}, "method": "One small cell of this glass, which a learned potential quenched from the melt. r²SCAN in the DFT code relaxed the atoms without spin, in a cell whose volume the potential had set, and HSE06 was run on the result. A gap lies between a cell's highest filled and lowest empty levels at Γ, so tail and defect states count. The formation energy is from the elements' crystals and O₂ and N₂ molecules, with no correction. The quench is many orders of magnitude faster than any real melt's, and the glass has no hydrogen or pores, so a deposited film may be denser or lighter. This composition may crystallise or unmix when it is really melted.", "check_against_measurements": "None of these values has been checked against measurements.", "atoms_in_the_cell": {"Al": 8, "O": 51, "Si": 18, "Y": 2}, "shows_crystalline_order": false, "formation_energy_ev_per_atom": -3.026, "r2scan_gap_ev": 4.906, "hse06_gap_ev": 6.022, "relaxation": {"converged": true, "steps": 7, "energy_change_ev": -0.101, "largest_force_left_ev_per_angstrom": 0.047}, "structure_from_the_learned_potential": {"cubic_cell_side_angstrom": 10.406, "positions_angstrom": {"Al": [[9.47, 5.803, 6.7], [1.95, 0.488, 3.595], [9.76, 10.139, 0.636], [1.077, 6.244, 4.934], [2.243, 2.043, 8.474], [8.114, 5.893, 1.776], [3.954, 6.2, 5.771], [0.835, 2.931, 1.41]], "O": [[8.92, 2.797, 4.732], [5.79, 3.265, 8.462], [0.505, 2.208, 8.544], [0.906, 7.351, 3.666], [10.151, 1.582, 0.626], [0.57, 0.168, 4.5], [4.991, 6.427, 4.407], [3.098, 3.576, 8.307], [6.44, 0.599, 8.749], [8.233, 2.438, 9.28], [2.964, 9.543, 3.431], [4.444, 3.014, 6.105], [4.175, 5.067, 2.4], [6.488, 6.276, 2.117], [7.392, 2.268, 6.803], [8.581, 4.547, 2.771], [10.367, 9.488, 2.147], [2.769, 1.377, 9.986], [4.939, 0.431, 5.681], [9.483, 0.814, 6.424], [10.004, 5.124, 5.055], [9.23, 8.778, 5.561], [5.64, 9.658, 3.441], [2.224, 4.049, 1.167], [0.246, 9.266, 9.833], [1.028, 9.316, 6.827], [2.841, 1.119, 7.137], [8.119, 9.992, 0.08], [8.137, 9.185, 7.918], [9.278, 4.786, 8.081], [8.013, 5.529, 10.365], [4.336, 2.727, 1.29], [2.092, 1.586, 2.096], [0.628, 6.737, 6.623], [4.216, 0.029, 1.376], [7.392, 0.691, 4.721], [1.391, 7.55, 1.074], [2.025, 7.73, 8.756], [2.916, 1.716, 4.532], [6.25, 8.288, 9.407], [4.549, 5.152, 10.228], [3.035, 7.564, 6.33], [0.538, 3.497, 3.119], [4.398, 7.766, 2.123], [2.544, 5.274, 5.014], [10.108, 3.922, 0.018], [8.027, 6.78, 6.786], [9.328, 7.078, 1.962], [4.772, 5.394, 7.192], [10.343, 6.557, 9.601], [6.59, 8.805, 5.787]], "Si": [[4.49, 3.802, 7.565], [1.727, 7.91, 7.176], [9.792, 2.441, 9.627], [4.293, 9.314, 2.59], [5.071, 6.442, 2.811], [9.443, 5.248, 9.604], [0.91, 7.822, 9.95], [6.944, 2.086, 8.34], [3.777, 1.502, 5.924], [7.977, 8.386, 6.522], [10.336, 9.971, 5.817], [3.409, 1.371, 1.013], [6.136, 10.09, 4.9], [8.326, 1.636, 5.657], [7.208, 9.585, 9.224], [9.547, 3.988, 3.884], [3.834, 4.292, 0.942], [0.277, 7.884, 2.278]], "Y": [[2.806, 3.693, 3.583], [6.065, 6.195, 9.175]]}}, "structure_relaxed_by_dft": {"cubic_cell_side_angstrom": 10.406, "positions_angstrom": {"Al": [[9.484, 5.823, 6.714], [1.955, 0.459, 3.585], [9.766, 10.127, 0.631], [1.089, 6.272, 4.935], [2.229, 2.009, 8.459], [8.115, 5.919, 1.788], [3.967, 6.204, 5.77], [0.824, 2.911, 1.418]], "O": [[8.912, 2.811, 4.765], [5.771, 3.256, 8.471], [0.487, 2.202, 8.533], [0.922, 7.348, 3.649], [10.158, 1.59, 0.612], [0.583, 0.215, 4.528], [5.011, 6.414, 4.404], [3.089, 3.541, 8.313], [6.42, 0.605, 8.755], [8.224, 2.429, 9.284], [2.969, 9.514, 3.445], [4.438, 3.005, 6.116], [4.163, 5.04, 2.407], [6.462, 6.271, 2.063], [7.366, 2.254, 6.807], [8.559, 4.564, 2.794], [0.005, 9.487, 2.132], [2.714, 1.336, 9.983], [4.964, 0.42, 5.688], [9.48, 0.818, 6.452], [10.013, 5.142, 5.054], [9.25, 8.801, 5.561], [5.644, 9.63, 3.432], [2.195, 4.052, 1.203], [0.254, 9.268, 9.821], [1.048, 9.334, 6.826], [2.827, 1.109, 7.103], [8.126, 10.008, 0.076], [8.116, 9.202, 7.912], [9.294, 4.781, 8.081], [8.033, 5.555, 10.364], [4.304, 2.713, 1.24], [2.077, 1.567, 2.093], [0.641, 6.756, 6.621], [4.21, 0.014, 1.375], [7.415, 0.673, 4.725], [1.415, 7.547, 1.058], [2.053, 7.736, 8.749], [2.964, 1.693, 4.504], [6.249, 8.31, 9.449], [4.495, 5.155, 10.235], [3.044, 7.58, 6.301], [0.508, 3.488, 3.128], [4.377, 7.751, 2.129], [2.545, 5.274, 5.02], [10.121, 3.927, 0.008], [8.053, 6.802, 6.782], [9.344, 7.094, 1.928], [4.754, 5.388, 7.204], [10.349, 6.579, 9.582], [6.604, 8.786, 5.763]], "Si": [[4.477, 3.801, 7.575], [1.752, 7.928, 7.176], [9.787, 2.451, 9.623], [4.291, 9.303, 2.588], [5.06, 6.429, 2.799], [9.463, 5.266, 9.607], [0.936, 7.838, 9.942], [6.926, 2.086, 8.348], [3.794, 1.489, 5.915], [7.99, 8.402, 6.515], [10.346, 9.989, 5.829], [3.392, 1.346, 0.991], [6.149, 10.075, 4.891], [8.317, 1.624, 5.676], [7.206, 9.606, 9.227], [9.53, 4.003, 3.902], [3.806, 4.281, 0.943], [0.304, 7.885, 2.257]], "Y": [[2.781, 3.677, 3.602], [6.058, 6.241, 9.281]]}}, "run_times": ["a learned potential's quench at 7 K/ps in LAMMPS, 4 melts to a run, 4 runs (399 atoms): 3,052 to 3,090 s each on 4 vCPUs (AMD EPYC).", "a learned potential's quench of 6 small cells in LAMMPS (79 atoms): 215 s on 4 vCPUs (Intel Xeon).", "r²SCAN relaxation, 6 runs (76 to 84 atoms): 20 to 61 s each on 16 vCPUs (AMD EPYC, Intel Xeon).", "r²SCAN single point, 6 runs (76 to 84 atoms): 7 to 12 s each on 16 vCPUs (AMD EPYC, Intel Xeon).", "HSE06 single point, 6 runs (76 to 84 atoms): 11 to 22 s each on 16 vCPUs (AMD EPYC, Intel Xeon)."]}